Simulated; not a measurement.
{"formula": "CaPd5P", "space_group": "P4/mmm", "property": "Bader charges", "method": {"name": "r²SCAN, with Bader's analysis of the density", "program": "our DFT code", "known_error": "In our tests on over 100 crystals, our DFT code's and VASP's mean charges of an element differed by 0.01 e in the median, and by about 0.3 e at most, in perchlorates, where our DFT code's match a calculation with all the electrons."}, "notes": ["Sites are numbered by element in the order of the structure's list, and are given only where an element's atoms differ by 0.05 e or more.", "A Bader charge is not an oxidation state: in a salt it's usually smaller, and in an alloy it also counts how the atoms share the space.", "Our own script averages the atoms' charges, and gives any maximum of the density on a bond between two like atoms of a non-metal or metalloid to those atoms.", "Electrons between the atoms, as in an electride, count as an atom's unless the density has a maximum there."], "values": {"mean_charges_e": {"Ca": 1.32, "Pd": -0.28, "P": 0.06}, "charges_of_unlike_sites_e": {"Pd1": -0.53, "Pd2": -0.21}, "mean_basin_volumes_Å3": {"Ca": 11.3, "Pd": 17.8, "P": 12.5}}, "structure": {"cell": {"a": 3.972, "c": 7.143}, "sites": [["Ca", "1a", 0, 0, 0], ["Pd", "1c", 0.5, 0.5, 0], ["Pd", "4i", 0, 0.5, 0.3054], ["P", "1d", 0.5, 0.5, 0.5]], "relaxed_in": "r²SCAN", "starting_structure": "a guess, made by putting other elements into another crystal's structure, and relaxing or resizing it with learned potentials"}, "ground_state": {"method": "r²SCAN", "program": "our DFT code", "energy_above_hull_meV_per_atom": 51, "magnetic_order": "none"}, "run_times": {"this_property": ["Our DFT code, r²SCAN single point with Bader charges (7 atoms, 810 k-points): 20 s on 4 vCPUs (AMD EPYC)."]}}